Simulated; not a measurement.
{"formula": "K2HfH6", "space_group": "P-62m", "property": "effective masses", "method": {"name": "r²SCAN without spin–orbit coupling or phonons, as the bare bands' conductivity masses, averaged over each edge's carriers at 300 K", "program": "The DFT code and BoltzTraP2 26.3.1", "known_error": "We have no test on bands as narrow as its holes', whose masses depend strongly on the functional, and whose real carriers often hop as small polarons, while in our tests the electrons' masses of 12 semiconductors were 8% off HSE06's."}, "notes": ["A carrier's mass is the harmonic mean over directions.", "The distance to the next band is the least at one k-point, among the states within 0.1 eV of the edge.", "Coordinates of k are in the reciprocal axes of the conventional cell.", "The remaining notes are on the crystal's structure and ground state.", "The gap in r²SCAN is typically 20 to 30% too narrow, by our tests."], "structure": {"cell": {"a": 6.318, "c": 3.257}, "sites": [["K", "2c", "1/3", "2/3", 0], ["Hf", "1b", 0, 0, 0.5], ["H", "3f", 0.1972, 0, 0], ["H", "3g", 0.6916, 0, 0.5]], "relaxed_in": "r²SCAN", "starting_structure": "a guess, made by putting other elements into another crystal's structure, and relaxing or resizing it with learned potentials"}, "values": {"electron_mass_mₑ": 2.0, "electron_masses_by_direction_mₑ": {"in the ab plane": 3.0, "along c": 1.2}, "electron_density_of_states_mass_mₑ": 11, "effective_density_of_conduction_states_at_300_K_per_cm3": 9.7e+20, "conduction_bottom_at": "near k = (0.5, 0, 0.34)", "distance_to_the_next_conduction_band_eV": 0.0, "hole_mass_mₑ": 3.3, "hole_masses_by_direction_mₑ": {"in the ab plane": 3.3, "along c": 3.2}, "hole_density_of_states_mass_mₑ": 5.9, "effective_density_of_valence_states_at_300_K_per_cm3": 3.6e+20, "valence_top_at": "M", "distance_to_the_next_valence_band_eV": 0.17}, "ground_state": {"method": "r²SCAN", "program": "dft", "energy_above_hull_meV_per_atom": 0, "magnetic_order": "none"}, "run_times": {"this_property": ["r²SCAN single point with band energies, 3 runs (9 atoms, 112 k-points): from 5 s (bands at 11 k-points) to 6 s (bands at 1 k-point) on 4 vCPUs (Intel Xeon), summing to 17 s.", "r²SCAN single point with band energies, 4 runs (9 atoms, 112 k-points): from 4 s (bands at 258 k-points) to 14 s (bands at 320 k-points) on 16 vCPUs, summing to 40 s.", "BoltzTraP2, band interpolation and Boltzmann transport (9 atoms, 5 bands, 535 irreducible k-points): 44 s on 4 vCPUs (AMD EPYC).", "Together these used 15 vCPU-minutes."]}}